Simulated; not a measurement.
{"formula": "CsVSeS2", "space_group": "P-1", "property": "Bader charges", "method": {"name": "r²SCAN+rVV10, with Bader's analysis of the density", "program": "our DFT code", "known_error": "In our tests on over 100 crystals, our DFT code's and VASP's mean charges of an element differed by 0.01 e in the median, and by about 0.3 e at most, in perchlorates, where our DFT code's match a calculation with all the electrons."}, "notes": ["A Bader charge is not an oxidation state: in a salt it's usually smaller, and in an alloy it also counts how the atoms share the space.", "Our own script averages the atoms' charges, and gives any maximum of the density on a bond between two like atoms of a non-metal or metalloid to those atoms.", "The remaining notes are on the crystal's structure and ground state.", "Without a U, the gap in r²SCAN+rVV10 of a compound with moments on an open d shell can be several times too narrow.", "r²SCAN+rVV10 can choose the wrong magnetic order, or give one to a crystal that really has none."], "caution": "The crystal's structure or ground state is in some doubt; see the notes after the results.", "structure": {"cell": {"a": 5.884, "b": 7.304, "c": 8.28, "alpha": 122.87, "beta": 94.76, "gamma": 104.62}, "sites": [["Cs", "2i", 0.2738, 0.2925, 0.1159], ["V", "2i", 0.2307, 0.9462, 0.5062], ["Se", "2i", 0.1897, 0.6684, 0.5949], ["S", "2i", 0.1659, 0.2751, 0.6906], ["S", "2i", 0.3864, 0.9033, 0.2589]], "relaxed_in": "r²SCAN+rVV10", "starting_structure": "a guess, made by putting other elements into another crystal's structure, and relaxing or resizing it with learned potentials"}, "values": {"mean_charges_e": {"Cs": 0.82, "V": 1.54, "Se": -0.51, "S": -0.92}, "mean_basin_volumes_Å3": {"Cs": 36.9, "V": 9.7, "Se": 32.0, "S": 30.3}}, "ground_state": {"method": "r²SCAN+rVV10", "program": "our DFT code", "energy_above_hull_meV_per_atom": 4, "magnetic_order": "antiferromagnetic"}, "notes_on_the_results": {"notes": ["The remaining notes are on the crystal's structure and ground state.", "The crystal's relaxation moved far from the starting structure."]}, "run_times": {"this_property": ["Our DFT code, r²SCAN+rVV10 single point with Bader charges (20 atoms, 90 k-points, spin-polarised): 82 s on 16 vCPUs (Intel Xeon)."]}}